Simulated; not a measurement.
{"material": "Pm-3m TiIr₃(110) on I-42d CuGaS₂(110)", "family": "metals on semiconductors and insulators", "design": {"substrate": "CuGaS2", "film": "TiIr3", "fit": 1}, "method": "One abrupt interface between two stoichiometric slabs in vacuum, at 0 K, with the film strained to the substrate. Indices are on the axes of each space group's standard setting. Each crystal was relaxed beforehand in r²SCAN+rVV10 in VASP. The learned potential PET-MAD ranked its faces and endings, and with D3 chose the arrangement, and but for magnetic metals and some other magnets set the film's thinning and inner displacements and each slab's far face, which DFT holds as they are. r²SCAN+rVV10 in our DFT code (PAW, 480 eV, dipole correction) relaxed up to 6 Å on each side of the interface, and the same atoms of each slab alone, for up to three pairs of endings. The values are those of the pair with the highest work of separation less the cost of its two cuts, which is the potential's less what the bare slabs gain in DFT. Band edges are those of the unstrained bulk crystals in HSE06, plus any spin–orbit shift from r²SCAN in VASP, lined up by the atoms' potentials in each slab's middle, and followed to the interface along any field there.", "check_against_measurements": {"summary": "The barriers were compared with published measurements on 249 pairs, whatever face was measured and with a pair's two barriers related by its measured gap, and were 0.45 eV off for electrons and 0.53 for holes (root mean square), with the largest misses on wide gaps. Their differences between two substrates under one metal beat predicting none, though for electrons only narrowly without the gaps of over 5 eV, but those between two metals on one substrate didn't: they were 0.44 eV off against 0.38, though 70% of those measured at 0.2 eV or more had the right sign. The works were compared with those of 62 pairs, mostly from liquid drops on ceramics or glass and then raised by 28% (the median by which the solid metals' calculated surface energies exceed their liquids' measured surface tensions), and were 0.76 J/m² too high on average, most of all on nitrides, SiC and diamond, and their differences were worse than predicting none (1.04 against 0.54 J/m²). The dipole is unchecked. Where two metals' barriers were calculated to differ by 0.65 eV or more, the measured difference was typically a third of that, so a ranking of metals is the calculation's, and may not hold in real contacts. The 25 electron barriers that were calculated at 0.6 eV or less, with 1.5 eV or more for holes, were 0.5 eV too low on average. About a fifth of the library was added after this comparison: most of its magnets, ordered alloys and semimetals, every crystal of over 24 atoms, and those with Pr, Nd or a noble gas. Eleven electron barriers with those metals, seven of them Cr's, were then 0.77 eV off, or 0.43 without Cr on BN, which was 2.2 eV too low. Three more were stopped unfinished.", "properties": {"electron barrier": {"bar": "missed, with an error in a change of substrate of 0.63 eV, against a bar of 0.40 and 1.31 for predicting no change", "least_change_taken_as_resolved": "0.65 eV"}, "hole barrier": {"bar": "missed, with an error in a change of substrate of 0.80 eV, against a bar of 0.40 and 1.71 for predicting no change", "least_change_taken_as_resolved": "0.8 eV"}}, "failed": {"a barrier's change between two metals on one substrate": "an error of 0.44 eV, against a bar of 0.40 and 0.38 for predicting no change", "work of separation": "an error in a change of 1.04 J/m², against a bar of 0.45 and 0.54 for predicting no change"}}, "known_limit": "Against measurements of liquid metals on crystals with a gap, this method's works of separation did worse than predicting no change. They are those of ideal, clean faces, and can be many times the measured ones, above all on diamond, SiC and nitrides. Our DFT code often warns that a k-mesh, which is shifted off Γ, lacks the crystal's symmetry. For 107 bulk crystals with that warning, the HSE06 gaps were within 0.1 eV of VASP's. Its effect on the slabs is untested.", "warnings": ["Nothing tests how far the two crystals would react in time, or whether this interface could be grown. Other faces, endings or oxygen contents can give very different values."], "caution": "Some of these results are doubtful; see the notes after them.", "substrate": {"formula": "CuGaS2", "space_group": "I-42d", "lattice_lengths_A": [5.306, 5.306, 10.462], "face": "(110)", "cells_in_the_ending": 1, "outer_planes_before_relaxing": "CuGaS₂, CuGaS₂ at 1.9 Å", "on_the_relaxed_bare_face": "each element's outermost atom lies at a depth of 0.0 Å for S, 0.8 Å for Cu and 0.8 Å for Ga", "hse06_gap_eV": 2.18, "r2scan_rvv10_gap_without_spin_orbit_coupling_eV": 1.28, "spin_orbit_coupling_included": true, "bare_ionisation_energy_eV": 6.04, "bare_electron_affinity_eV": 3.85}, "film": {"formula": "TiIr3", "space_group": "Pm-3m", "lattice_lengths_A": [3.841, 3.841, 3.841], "face": "(110)", "cells_in_the_ending": 1, "outer_planes_before_relaxing": "Ir₂, TiIr at 1.4 Å, Ir₂ at 2.7 Å", "on_the_relaxed_bare_face": "each element's outermost atom lies at a depth of 0.0 Å for Ir and 1.3 Å for Ti", "note": "The lattice lengths are the unstrained crystal's, and the bare levels the strained film's.", "bare_work_function_eV": 4.81}, "fit": "2 cells of TiIr₃(110) on 1 of CuGaS₂(110), with [1-1-1] along [1-11], in 39.2 Å² and 88 atoms; the film is strained by −2.3% and −3.7% in the plane and +1.7% along its normal", "values": {"electron_barrier_eV": 0.95, "hole_barrier_eV": 1.23, "work_of_separation_J_per_m2": 2.62, "shortest_distance_across_A": 2.26, "interface_dipole_eV": 0.0}, "standard_errors": {}, "definitions": {"electron_barrier_eV": "The substrate's conduction edge less the Fermi level.", "hole_barrier_eV": "The Fermi level less the substrate's valence edge.", "work_of_separation_J_per_m2": "The energy to part the interface into two relaxed slabs, with the film still strained.", "shortest_distance_across_A": "The shortest distance between an atom of the substrate and one of the film.", "interface_dipole_eV": "How far joining raises the film's levels against the substrate's, from where a common vacuum level puts them."}, "search": ["the learned potential PET-MAD, with D3's dispersion, relaxed 32 placings of 2 pairs of endings, and has a work of separation of 2.77 J/m² for this one", "CuGaS₂ ends, before relaxing and in one cell of its face, in CuGaS₂, CuGaS₂ at 1.9 Å", "TiIr₃ ends, before relaxing and in one cell of its face, in Ir₂, TiIr at 1.4 Å, Ir₂ at 2.7 Å"], "other_endings": ["in the same DFT with TiIr₃ ending in TiIr, Ir₂ at 1.4 Å, TiIr at 2.7 Å, which ranks 0.30 J/m² behind: electron barrier 1.21 eV, hole barrier 0.98 eV, dipole −0.69 eV and work of separation 2.31 J/m², with a bare work function of 4.37 eV for TiIr₃ and Ti–S nearest across (its joined cell's furthest atom, of Ga, moved 1.34 Å; less sure, for a rearranged joined cell and the start of a reaction or of mixing)"], "bonding": "shortest distance across 2.26 Å (Ir–S, the film's atom first); contacts within 1.17 times their covalent radii and 0.7 Å of both atoms' shortest: Ir–S 10.2 per nm² at 2.26–2.31 Å, Ir–Ga 12.7 per nm² at 2.55–2.71 Å, Ir–Cu 5.1 per nm² at 2.65–2.66 Å", "structure": {"cell_A": [[6.437, 0.0, 0.0], [-2.065, 6.097, 0.0], [0.0, 0.0, 50.4]], "symbols": "S Cu Ga S S Cu Ga S S Cu Ga S S Cu Ga S S Cu Ga S S Cu Ga S S Cu Ga S S Cu Ga S S Cu Ga S S Cu Ga S S Cu Ga S S Cu Ga S Ti Ir Ir Ir Ti Ir Ir Ir Ti Ir Ir Ir Ti Ir Ir Ir Ti Ir Ir Ir Ti Ir Ir Ir Ti Ir Ir Ir Ti Ir Ir Ir Ti Ir Ir Ir Ti Ir Ir Ir", "substrate_atoms": 48, "positions_from_the_learned_potential_A": [[-1.05, 5.41, 7.99], [5.07, 3.24, 8.52], [2.93, 0.37, 8.51], [3.25, 2.34, 7.67], [0.09, 2.28, 9.9], [2.35, 2.87, 9.69], [4.31, 6.09, 9.87], [2.2, 5.25, 9.87], [3.26, 2.29, 11.74], [1.14, 6.09, 11.73], [-1.01, 3.06, 11.75], [-1.02, 5.35, 11.75], [2.22, 5.34, 13.62], [0.0, 0.0, 13.62], [2.19, 3.05, 13.62], [0.03, 2.29, 13.62], [-1.0, 5.33, 15.5], [5.4, 3.05, 15.5], [3.22, 0.0, 15.5], [3.25, 2.29, 15.5], [0.03, 2.29, 17.37], [2.19, 3.05, 17.37], [0.0, 0.0, 17.37], [2.22, 5.33, 17.38], [3.25, 2.29, 19.25], [3.22, 0.0, 19.25], [5.4, 3.05, 19.25], [-1.0, 5.34, 19.25], [2.22, 5.34, 21.12], [0.0, 0.0, 21.12], [2.19, 3.05, 21.12], [0.03, 2.29, 21.13], [-1.0, 5.33, 23.0], [5.4, 3.05, 23.0], [3.22, 0.0, 23.0], [3.25, 2.29, 23.0], [0.05, 2.29, 24.84], [2.19, 3.03, 24.88], [0.01, 0.01, 24.89], [2.24, 5.31, 24.85], [3.2, 2.29, 26.8], [3.18, 0.03, 26.62], [5.31, 3.06, 26.62], [-1.02, 5.35, 26.78], [2.13, 5.44, 28.56], [6.42, 0.03, 28.68], [3.14, 2.38, 29.15], [-0.07, 2.35, 28.54], [1.04, 3.89, 42.65], [-1.08, 5.41, 42.73], [1.02, 1.6, 41.46], [5.32, 3.13, 41.46], [-1.08, 5.42, 40.04], [1.05, 3.89, 40.07], [5.33, 3.13, 38.67], [1.01, 1.61, 38.67], [1.04, 3.89, 37.3], [-1.08, 5.42, 37.3], [1.01, 1.6, 35.92], [5.33, 3.13, 35.92], [-1.09, 5.42, 34.52], [1.05, 3.89, 34.54], [5.33, 3.14, 33.17], [1.01, 1.59, 33.16], [1.03, 3.91, 31.83], [-1.09, 5.42, 31.68], [1.06, 1.68, 30.45], [5.29, 3.08, 30.41], [5.29, 0.84, 42.65], [3.17, 2.37, 42.73], [3.21, 4.65, 41.46], [3.13, 0.08, 41.46], [3.17, 2.37, 40.04], [5.3, 0.84, 40.07], [3.14, 0.08, 38.67], [3.2, 4.66, 38.67], [5.3, 0.84, 37.3], [3.17, 2.37, 37.3], [3.2, 4.65, 35.92], [3.14, 0.08, 35.92], [3.17, 2.37, 34.53], [5.29, 0.85, 34.53], [3.13, 0.07, 33.18], [3.21, 4.66, 33.16], [5.28, 0.85, 31.79], [3.18, 2.36, 31.86], [3.14, 4.58, 30.41], [3.16, 0.13, 30.4]], "relaxed_positions_A": [[-1.05, 5.41, 7.99], [5.07, 3.24, 8.52], [2.93, 0.37, 8.51], [3.25, 2.34, 7.67], [0.09, 2.28, 9.9], [2.35, 2.87, 9.69], [4.31, 6.09, 9.87], [2.2, 5.25, 9.87], [3.26, 2.29, 11.74], [1.14, 6.09, 11.73], [-1.01, 3.06, 11.75], [-1.02, 5.35, 11.75], [2.22, 5.34, 13.62], [0.0, 0.0, 13.62], [2.19, 3.05, 13.62], [0.03, 2.29, 13.62], [-1.0, 5.33, 15.5], [5.4, 3.05, 15.5], [3.22, 0.0, 15.5], [3.25, 2.29, 15.5], [0.03, 2.29, 17.37], [2.19, 3.05, 17.37], [0.0, 0.0, 17.37], [2.22, 5.33, 17.38], [3.25, 2.29, 19.25], [3.22, 0.0, 19.25], [5.4, 3.05, 19.25], [-1.0, 5.34, 19.25], [2.22, 5.34, 21.12], [0.0, 0.0, 21.12], [2.19, 3.05, 21.12], [0.03, 2.29, 21.13], [-1.0, 5.33, 23.0], [5.4, 3.05, 23.0], [3.22, 0.0, 23.0], [3.25, 2.29, 23.0], [0.05, 2.29, 24.84], [2.19, 3.04, 24.89], [0.01, 0.0, 24.89], [2.24, 5.31, 24.85], [3.2, 2.28, 26.79], [3.2, 0.01, 26.63], [5.31, 3.04, 26.62], [-1.02, 5.34, 26.79], [2.12, 5.45, 28.59], [6.39, 0.06, 28.67], [3.14, 2.39, 29.17], [-0.07, 2.37, 28.57], [1.03, 3.9, 42.72], [-1.09, 5.42, 42.8], [1.01, 1.6, 41.53], [5.31, 3.14, 41.53], [-1.09, 5.42, 40.11], [1.03, 3.9, 40.15], [5.32, 3.13, 38.74], [1.0, 1.61, 38.74], [1.03, 3.9, 37.37], [-1.09, 5.42, 37.37], [1.0, 1.61, 35.99], [5.32, 3.13, 35.99], [-1.09, 5.42, 34.6], [1.04, 3.89, 34.61], [5.32, 3.14, 33.23], [0.99, 1.6, 33.21], [1.02, 3.91, 31.95], [-1.09, 5.42, 31.72], [1.04, 1.68, 30.48], [5.29, 3.07, 30.46], [5.28, 0.85, 42.72], [3.16, 2.37, 42.8], [3.2, 4.65, 41.53], [3.12, 0.09, 41.53], [3.16, 2.37, 40.11], [5.28, 0.85, 40.15], [3.13, 0.08, 38.74], [3.19, 4.66, 38.74], [5.28, 0.85, 37.37], [3.16, 2.37, 37.37], [3.19, 4.66, 35.99], [3.13, 0.09, 35.99], [3.16, 2.37, 34.6], [5.28, 0.85, 34.61], [3.12, 0.08, 33.23], [3.19, 4.67, 33.22], [5.28, 0.85, 31.91], [3.16, 2.38, 31.88], [3.13, 4.6, 30.45], [3.18, 0.14, 30.45]], "largest_force_eV_per_A": 0.033}, "notes_on_the_results": {"warnings": ["The joined cell has rearranged, moving an atom of Ga in CuGaS₂ by 1.3 Å, and another search could end elsewhere.", "The crystals have begun to react or mix, and the values include that. These atoms have lost at least half of their shortest bonds to their own crystal, and are bonded to the other: 1 Ga of CuGaS₂ (from S to Ir)."]}, "run_times": ["structure search with the learned potential PET-MAD and D3 (88 atoms): 291 s on 16 vCPUs (AMD EPYC).", "r²SCAN+rVV10 potentials and edges of a bulk crystal in our DFT code (8 atoms): 7 s on 16 vCPUs (AMD EPYC).", "HSE06 band edges of a bulk crystal in our DFT code (8 atoms): 11 s on 16 vCPUs (AMD EPYC).", "r²SCAN+rVV10 relaxation of a slab in our DFT code, 5 runs (40 to 88 atoms): 78 to 535 s each on 16 vCPUs (Intel Xeon).", "r²SCAN+rVV10 single point of a slab in our DFT code, 5 runs (40 to 88 atoms): 70 to 596 s each on 16 vCPUs (Intel Xeon)."]}